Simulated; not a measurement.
{"material": "Fd-3m LaMg₂(100) on I4/mmm Ca₄As₂O(001)", "family": "metals on semiconductors and insulators", "design": {"substrate": "Ca4As2O", "film": "LaMg2", "fit": 1}, "method": "One abrupt interface between two stoichiometric slabs in vacuum, at 0 K, with the film strained to the substrate. Indices are on the axes of each space group's standard setting. Each crystal was relaxed beforehand in r²SCAN+rVV10 in VASP. The learned potential PET-MAD ranked its faces and endings, and with D3 chose the arrangement, and but for magnetic metals and some other magnets set the film's thinning and inner displacements and each slab's far face, which DFT holds as they are. r²SCAN+rVV10 in our DFT code (PAW, 480 eV, dipole correction) relaxed up to 6 Å on each side of the interface, and the same atoms of each slab alone, for up to three pairs of endings. The values are those of the pair with the highest work of separation less the cost of its two cuts, which is the potential's less what the bare slabs gain in DFT. Band edges are those of the unstrained bulk crystals in HSE06, plus any spin–orbit shift from r²SCAN in VASP, lined up by the atoms' potentials in each slab's middle, and followed to the interface along any field there.", "check_against_measurements": {"summary": "The barriers were compared with published measurements on 249 pairs, whatever face was measured and with a pair's two barriers related by its measured gap, and were 0.45 eV off for electrons and 0.53 for holes (root mean square), with the largest misses on wide gaps. Their differences between two substrates under one metal beat predicting none, though for electrons only narrowly without the gaps of over 5 eV, but those between two metals on one substrate didn't: they were 0.44 eV off against 0.38, though 70% of those measured at 0.2 eV or more had the right sign. The works were compared with those of 62 pairs, mostly from liquid drops on ceramics or glass and then raised by 28% (the median by which the solid metals' calculated surface energies exceed their liquids' measured surface tensions), and were 0.76 J/m² too high on average, most of all on nitrides, SiC and diamond, and their differences were worse than predicting none (1.04 against 0.54 J/m²). The dipole is unchecked. Where two metals' barriers were calculated to differ by 0.65 eV or more, the measured difference was typically a third of that, so a ranking of metals is the calculation's, and may not hold in real contacts. The 25 electron barriers that were calculated at 0.6 eV or less, with 1.5 eV or more for holes, were 0.5 eV too low on average. About a fifth of the library was added after this comparison: most of its magnets, ordered alloys and semimetals, every crystal of over 24 atoms, and those with Pr, Nd or a noble gas. Eleven electron barriers with those metals, seven of them Cr's, were then 0.77 eV off, or 0.43 without Cr on BN, which was 2.2 eV too low. Three more were stopped unfinished.", "properties": {"electron barrier": {"bar": "missed, with an error in a change of substrate of 0.63 eV, against a bar of 0.40 and 1.31 for predicting no change", "least_change_taken_as_resolved": "0.65 eV"}, "hole barrier": {"bar": "missed, with an error in a change of substrate of 0.80 eV, against a bar of 0.40 and 1.71 for predicting no change", "least_change_taken_as_resolved": "0.8 eV"}}, "failed": {"a barrier's change between two metals on one substrate": "an error of 0.44 eV, against a bar of 0.40 and 0.38 for predicting no change", "work of separation": "an error in a change of 1.04 J/m², against a bar of 0.45 and 0.54 for predicting no change"}}, "known_limit": "Against measurements of liquid metals on crystals with a gap, this method's works of separation did worse than predicting no change. They are those of ideal, clean faces, and can be many times the measured ones, above all on diamond, SiC and nitrides. Our DFT code often warns that a k-mesh, which is shifted off Γ, lacks the crystal's symmetry. For 107 bulk crystals with that warning, the HSE06 gaps were within 0.1 eV of VASP's. Its effect on the slabs is untested.", "warnings": ["Nothing tests how far the two crystals would react in time, or whether this interface could be grown. Other faces, endings or oxygen contents can give very different values."], "substrate": {"formula": "Ca4As2O", "space_group": "I4/mmm", "lattice_lengths_A": [4.53, 4.53, 15.358], "face": "(001)", "cells_in_the_ending": 1, "outer_planes_before_relaxing": "Ca, As at 0.5 Å, Ca₂O at 2.6 Å", "on_the_relaxed_bare_face": "each element's outermost atom lies at a depth of 0.0 Å for Ca, 0.4 Å for As and 2.5 Å for O", "hse06_gap_eV": 1.86, "r2scan_rvv10_gap_without_spin_orbit_coupling_eV": 1.55, "spin_orbit_coupling_included": true, "bare_ionisation_energy_eV": 3.9, "bare_electron_affinity_eV": 2.04}, "film": {"formula": "LaMg2", "space_group": "Fd-3m", "lattice_lengths_A": [8.759, 8.759, 8.759], "face": "(100)", "cells_in_the_ending": 1, "outer_planes_before_relaxing": "Mg, La at 1.1 Å, Mg₂ at 2.2 Å (the cut goes through a plane of Mg₂, and leaves it partly filled, with Mg)", "on_the_relaxed_bare_face": "each element's outermost atom lies at a depth of 0.0 Å for Mg and 1.0 Å for La", "note": "The lattice lengths are the unstrained crystal's, and the bare levels the strained film's.", "bare_work_function_eV": 3.21}, "fit": "1 cell of LaMg₂(100) on 2 of Ca₄As₂O(001), with [01-1] along [1-10], in 41.0 Å² and 60 atoms; the film is strained by +3.5% and +3.5% in the plane and −1.6% along its normal", "values": {"electron_barrier_eV": 0.58, "hole_barrier_eV": 1.28, "work_of_separation_J_per_m2": 1.21, "shortest_distance_across_A": 2.56, "interface_dipole_eV": 0.59}, "standard_errors": {}, "definitions": {"electron_barrier_eV": "The substrate's conduction edge less the Fermi level.", "hole_barrier_eV": "The Fermi level less the substrate's valence edge.", "work_of_separation_J_per_m2": "The energy to part the interface into two relaxed slabs, with the film still strained.", "shortest_distance_across_A": "The shortest distance between an atom of the substrate and one of the film.", "interface_dipole_eV": "How far joining raises the film's levels against the substrate's, from where a common vacuum level puts them."}, "search": ["the learned potential PET-MAD, with D3's dispersion, relaxed 30 placings of 3 pairs of endings, and has a work of separation of 1.31 J/m² for this one", "Ca₄As₂O ends, before relaxing and in one cell of its face, in Ca, As at 0.5 Å, Ca₂O at 2.6 Å", "LaMg₂ ends, before relaxing and in one cell of its face, in Mg, La at 1.1 Å, Mg₂ at 2.2 Å (the cut goes through a plane of Mg₂, and leaves it partly filled, with Mg)"], "other_endings": ["in the same DFT with LaMg₂ ending in La, Mg₂ at 1.1 Å, La at 2.2 Å, which ranks 0.18 J/m² behind: electron barrier 0.68 eV, hole barrier 1.18 eV, dipole +0.27 eV and work of separation 0.97 J/m², with a bare work function of 3.00 eV for LaMg₂ and La–As nearest across (its joined cell's furthest atom, of Mg, moved 0.57 Å)", "in the same DFT with LaMg₂ ending in Mg₂, La at 1.1 Å, Mg₂ at 2.2 Å, which ranks 0.21 J/m² behind: electron barrier 0.34 eV, hole barrier 1.52 eV, dipole +1.10 eV and work of separation 0.94 J/m², with a bare work function of 3.48 eV for LaMg₂ and Mg–As nearest across (its joined cell's furthest atom, of Ca, moved 0.47 Å)"], "bonding": "shortest distance across 2.56 Å (Mg–As, the film's atom first); contacts within 1.17 times their covalent radii and 0.7 Å of both atoms' shortest: Mg–As 2.4 per nm² at 2.56 Å, La–As 2.4 per nm² at 3.04 Å, Mg–Ca 2.4 per nm² at 3.21 Å", "structure": {"cell_A": [[4.53, 4.53, 0.0], [-4.53, 4.53, 0.0], [0.0, 0.0, 48.0]], "symbols": "Ca As Ca Ca O As Ca Ca As Ca Ca O As Ca Ca As Ca Ca O As Ca Ca As Ca Ca O As Ca Ca As Ca Ca O As Ca Ca As Ca Ca O As Ca Mg La Mg Mg La Mg Mg La Mg Mg La Mg Mg La Mg Mg La Mg", "substrate_atoms": 42, "positions_from_the_learned_potential_A": [[0.0, 0.0, 6.8], [2.26, 2.26, 7.21], [-2.27, 4.53, 9.32], [-0.0, 2.27, 9.32], [-0.0, 9.06, 9.27], [2.27, 2.27, 11.42], [0.0, 0.0, 11.95], [2.27, 2.27, 14.36], [0.0, 0.0, 14.89], [0.0, 2.27, 16.99], [-2.27, 4.53, 16.99], [2.27, 2.27, 16.99], [4.53, 4.53, 19.1], [2.27, 2.27, 19.63], [0.0, 0.0, 22.04], [2.27, 2.27, 22.57], [-2.27, 4.54, 24.6], [0.01, 2.26, 24.71], [-4.52, 4.52, 24.71], [2.26, 2.28, 26.84], [-4.32, 4.32, 27.33], [0.0, 4.53, 6.8], [2.26, 6.79, 7.21], [2.26, 4.53, 9.32], [-0.0, 6.8, 9.32], [-0.0, 4.53, 9.27], [2.27, 6.8, 11.42], [0.0, 4.53, 11.95], [-2.27, 2.27, 14.36], [0.0, 4.53, 14.89], [0.0, 6.8, 16.99], [2.27, 4.53, 16.99], [-2.27, 2.27, 16.99], [-0.0, 4.53, 19.1], [-2.27, 2.27, 19.63], [0.0, 4.53, 22.04], [-2.27, 2.27, 22.57], [2.27, 4.53, 24.71], [-0.02, 6.79, 24.6], [-0.01, 4.54, 24.74], [-2.3, 2.3, 26.61], [-0.12, 4.65, 27.28], [0.96, 3.56, 41.2], [4.04, 5.0, 40.19], [0.68, 6.09, 39.33], [-1.57, 3.84, 39.33], [1.79, 2.72, 38.26], [0.68, 8.37, 37.18], [2.93, 6.12, 37.15], [-0.46, 4.99, 36.1], [0.68, 1.58, 35.06], [2.94, 3.85, 35.06], [1.8, 7.25, 33.98], [0.67, 3.85, 32.96], [-1.59, 6.12, 32.98], [4.05, 5.0, 31.8], [0.6, 6.11, 30.85], [-1.6, 3.93, 30.85], [1.86, 2.68, 29.82], [2.85, 6.2, 29.01]], "relaxed_positions_A": [[0.0, 0.0, 6.8], [2.26, 2.26, 7.21], [-2.27, 4.53, 9.32], [-0.0, 2.27, 9.32], [-0.0, 9.06, 9.27], [2.27, 2.27, 11.42], [0.0, 0.0, 11.95], [2.27, 2.27, 14.36], [0.0, 0.0, 14.89], [0.0, 2.27, 16.99], [-2.27, 4.53, 16.99], [2.27, 2.27, 16.99], [4.53, 4.53, 19.1], [2.27, 2.27, 19.63], [0.0, 0.0, 22.04], [2.27, 2.27, 22.57], [-2.27, 4.53, 24.6], [0.01, 2.25, 24.7], [-4.52, 4.52, 24.54], [2.26, 2.27, 26.86], [-4.24, 4.24, 27.55], [0.0, 4.53, 6.8], [2.26, 6.79, 7.21], [2.26, 4.53, 9.32], [-0.0, 6.8, 9.32], [-0.0, 4.53, 9.27], [2.27, 6.8, 11.42], [0.0, 4.53, 11.95], [-2.27, 2.27, 14.36], [0.0, 4.53, 14.89], [0.0, 6.8, 16.99], [2.27, 4.53, 16.99], [-2.27, 2.27, 16.99], [0.0, 4.53, 19.1], [-2.27, 2.27, 19.63], [0.0, 4.53, 22.04], [-2.27, 2.27, 22.57], [2.28, 4.52, 24.7], [-0.0, 6.8, 24.6], [-0.0, 4.53, 24.72], [-2.29, 2.29, 26.61], [-0.12, 4.64, 27.3], [0.93, 3.59, 41.34], [4.02, 5.03, 40.33], [0.65, 6.12, 39.47], [-1.6, 3.87, 39.47], [1.77, 2.75, 38.41], [0.66, 8.4, 37.32], [2.91, 6.15, 37.29], [-0.49, 5.02, 36.24], [0.65, 1.61, 35.2], [2.91, 3.88, 35.2], [1.76, 7.29, 34.12], [0.65, 3.88, 33.06], [-1.62, 6.14, 33.06], [4.06, 4.99, 31.89], [0.57, 6.15, 30.9], [-1.62, 3.95, 30.9], [1.84, 2.69, 29.84], [2.8, 6.25, 29.04]], "largest_force_eV_per_A": 0.072}, "run_times": ["structure search with the learned potential PET-MAD and D3 (60 atoms): 99 s on 16 vCPUs (AMD EPYC).", "r²SCAN+rVV10 potentials and edges of a bulk crystal in our DFT code (7 atoms): 5 s on 16 vCPUs (AMD EPYC).", "HSE06 band edges of a bulk crystal in our DFT code (7 atoms): 9 s on 16 vCPUs (AMD EPYC).", "r²SCAN+rVV10 relaxation of a slab in our DFT code, 7 runs (18 to 60 atoms): 39 to 394 s each on 16 vCPUs (AMD EPYC, Intel Xeon).", "r²SCAN+rVV10 single point of a slab in our DFT code, 7 runs (18 to 60 atoms): 29 to 276 s each on 16 vCPUs (AMD EPYC, Intel Xeon)."]}